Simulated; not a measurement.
{"formula": "GaPO4·H2O", "space_group": "C2/c", "property": "Bader charges", "method": {"name": "r²SCAN, with Bader's analysis of the density", "program": "our DFT code", "known_error": "In our tests on over 100 crystals, our DFT code's and VASP's mean charges of an element differed by 0.01 e in the median, and by about 0.3 e at most, in perchlorates, where our DFT code's match a calculation with all the electrons."}, "notes": ["Sites are numbered by element in the order of the structure's list, and are given only where an element's atoms differ by 0.05 e or more.", "A Bader charge is not an oxidation state: in a salt it's usually smaller, and in an alloy it also counts how the atoms share the space.", "Our own script averages the atoms' charges, and gives any maximum of the density on a bond between two like atoms of a non-metal or metalloid to those atoms.", "The remaining notes are on the crystal's structure and ground state.", "The gap in r²SCAN is typically 20 to 30% too narrow, by our tests."], "structure": {"cell": {"a": 6.618, "b": 7.661, "c": 7.25, "beta": 114.6}, "sites": [["Ga", "4c", 0.25, 0.25, 0], ["H", "8f", 0.0915, 0.0412, 0.7003], ["P", "4e", 0, 0.4187, 0.25], ["O", "4e", 0, 0.8819, 0.25], ["O", "8f", 0.0271, 0.306, 0.0887], ["O", "8f", 0.2095, 0.4647, 0.8479]], "relaxed_in": "r²SCAN", "starting_structure": "a guess, made by putting other elements into another crystal's structure, and relaxing or resizing it with learned potentials"}, "values": {"mean_charges_e": {"Ga": 2.1, "H": 0.67, "P": 3.9, "O": -1.47}, "charges_of_unlike_sites_e": {"O1": -1.29, "O2": -1.52, "O3": -1.51}, "mean_basin_volumes_Å3": {"Ga": 6.9, "H": 1.4, "P": 2.7, "O": 14.2}}, "ground_state": {"method": "r²SCAN", "program": "our DFT code", "energy_above_hull_meV_per_atom": 0, "magnetic_order": "none"}, "run_times": {"this_property": ["Our DFT code, r²SCAN single point with Bader charges (18 atoms, 240 k-points): 18 s on 16 vCPUs (Intel Xeon)."]}}